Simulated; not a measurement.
{"film": "amorphous Ga–Zn oxide (Ga:Zn = 2:1)", "defect": "one added O", "series": "Added O atoms in amorphous Ga–Zn oxide (Ga:Zn = 2:1), from site to site", "method": "Plane-wave PAW DFT in our DFT code, at the one k-point (¼, ¼, ¼) and at the film's own fixed lattice. r²SCAN found the structures, with the middle of a smooth cutoff at 330 eV in the searches and then at 540 eV. HSE06, DD-PBE0 and HISS are single points at those structures, at 510 eV. DD-PBE0 has 1/ε∞ = 0.313 of exact exchange, by the film's calculated ε∞, and HISS is a double range-separated hybrid. An even number of electrons was relaxed without spin, and then tested for a lower magnetic state in r²SCAN, but in the hybrids only at a peroxide's saddles with a narrow gap. \"HSE06, relaxed\" is no single point, but has each structure converged again in HSE06. At each charge DFT relaxed starting structures about the site. Where a first round of those gave a form of the wanted sort, with an even number of electrons, a learned potential proposed more. The lowest form of that sort was taken, which needn't be the lowest in the cell. Where hops were searched, it then settled, step by step, into any lower minimum that it reaches with its charge kept, either over less than 0.2 eV or, if that minimum is no hop away, by a way no higher than its lowest hop. The film wasn't annealed about it. At −2 the added O is an oxide ion like the rest, and is taken to be the one that is left over when all O are matched to the perfect film's sites by the least movement. At 0 two O are bonded, as a peroxide. The first starts lay within about 3.5 Å of the chosen O, and were followed wherever they relaxed to. The charge −1, which has one hole within 4.2 Å of the added O, was searched from their forms. A single hole counts as trapped if two atoms have at least 0.45 of its spin in r²SCAN, by Hirshfeld's moments. r²SCAN tends to spread a hole, and to distort the film too little about it. It may find none where a hybrid would, and the hybrids' single points may bind one too weakly. That, or a missed form, would make the correlation energy U too low. So a hole was also relaxed in HSE06 directly, with the metals pushed back from one O near the defect, and the spin set there. It began from r²SCAN's lowest minimum, or from the form with no hole, and r²SCAN's starts may include its result. In \"HSE06, relaxed\", levels and comparisons between sites take the lower of the two forms, unless that hole went over 4.2 Å away. Where it's over 0.1 eV the lower, those comparisons leave out the other methods' values that involve this charge, as a film's means always do. They leave out those values in every method where HSE06's hole didn't stay at the defect, and r²SCAN's lies over 0.2 eV above one that spread or went elsewhere. A hop moves the defect by over 1.5 Å, or changes which anions are bonded to each other. It keeps its charge all the way, and in r²SCAN has a barrier back of at least 0.15 eV. Ways on which the charge leaves for a band weren't aimed at, and don't count. An oxide ion often moves by pushing on the next, so any O within 3 Å of it may make that move. But where the spare's own place moves no more than 1.5 Å, it's called a rearrangement, and isn't ranked among the ion's hops. A peroxide's paths were searched without spin, so a lower one on which its two holes part would be missed. A hop's barrier is r²SCAN's highest saddle over the start, with no zero-point energy or correction for images. Where it has several, those within 0.1 eV of that one were tested too, and some lower ones, as where its prefactor is large. So was every saddle at which a peroxide's bond is over 1.6 Å long, or shared with a third O, as the hybrids raise those. Its rate adds the waiting time over any of them that lengthens the wait by a quarter or more in some method. An untested one may still be the slowest. A rate is along that one way, and counts no time in any minimum but the start. A hop's end may fall further. A single hop may be undone, so these aren't the activation energies of diffusion. Climbing-image nudged elastic bands (NEBs) ran towards the likeliest neighbouring minima. A saddle was sought at each hump, and any that converged was relaxed down both sides, until saddles, or NEBs with no hump, joined the two ends, or a few rounds had run. The lowest hops found are given, with each sort of end in turn. Rates are from harmonic transition-state theory with quantum modes and no thermal expansion, times Skodje and Truhlar's tunnelling factor for a parabolic barrier. A prefactor is one saddle's rate divided by exp(−barrier/kT), so it includes the zero-point energy, which the barrier leaves out. Every method's rate has r²SCAN's prefactor, in which any other mode within 15 cm⁻¹ of zero counts as 15. The modes are the whole cell's, at the lower cutoff. Structures and charges are r²SCAN's. A way that was still unjoined after a few rounds of NEBs was dropped, unless those put it under every joined hop, in which case more were run. In, Ga and Zn count as bonded to O, F or N within 2.65, 2.35 and 2.5 Å, and to Cl within 0.35 more. Two anions are bonded within 2.1 Å, or 2.3 with Cl. A metal's count of O leaves out an added O₂. Its bond to O is broken or made if it passes that length by 0.15 Å on both sides.", "film's_making": "The film is modelled by 8 cubic, periodic and stoichiometric cells of 168 atoms, with no surface and no hydrogen of their own. A learned potential cooled each from a melt, at 10 K/ps from 1,900 to 700 K, at no pressure. r²SCAN relaxed the cells to zero pressure, though a cube keeps a shear stress of about 1 GPa, and aged them: it put a vacancy (neutral, and +2) or a proton at each O, or a hydride beside each metal atom, relaxed, undid that and relaxed again, and kept any form that was over 0.04 eV lower with no O–O or metal–metal bond. A wider search can still find lower ones. A sputtered or ALD film isn't made so, and its structure may differ.", "known_errors": "At 14 sites of seven such defects in two compositions, r²SCAN's search was repeated with about twice the starts and paths. Two, of F and Cl in an O's place, found lower starts and hadn't ended. Of the others' 14 lowest barriers, eight stayed within 0.05 eV, and six fell, by 3 to 23%, so a lower hop is often missed. Converged again in cells four times as large, in r²SCAN at the lower cutoff, 13 barriers moved by 0.06 eV (root mean square; 4% of their mean), and one of them by about 20%. Another, which moves 26 atoms, didn't converge there. At the same structures, 94 r²SCAN barriers, none of them O₂'s, differed in VASP by 0.05 eV (root mean square; 4% of their mean), and the oxide ion's by 9%. Against the RPA at the same structures, 131 barriers of F, Cl, N₂ and the oxide ion differed by 8% in r²SCAN, 4% in HSE06, 5% in DD-PBE0 and 14% in HISS (root mean squares, over their mean of 1.3 eV). But 31 of a peroxide were on average 5% under the RPA's in r²SCAN, and 28% over it in HSE06, 33% in DD-PBE0 and 55% in HISS. These defects' prefactors weren't tested, and nor was the harmonic approximation.", "lab_check": "We know of no measured barrier or rate that is surely this defect's, so these values are unchecked.", "cell": {"atoms": "Ga48 Zn24 O96", "side_Å": 12.69, "film's_density_g/cm³": 5.08}, "site": "cell 3, site 167, an O that was chosen at random, apart from its cell's others", "charges": [{"charge": "−2", "start": {"it_is": "an oxide ion", "its_anions": [{"atom": "O", "its_metals_(and_how_many_O_each_has)": "Ga at 1.81 Å (4 O), Ga at 1.92 Å (5 O), Ga at 2.00 Å (5 O)", "Bader_charge_e": -1.34}]}, "other_charges'_lowest_forms,_with_electrons_at_the_conduction_edge": {"0": {"away_Å": 5.0, "over_this_start,_with_that_move_but_no_barrier_eV": {"r²SCAN": 2.49, "HSE06": 2.93, "DD-PBE0": 3.99, "HISS": 3.64, "HSE06, relaxed": 2.96}}, "−1": {"away_Å": 0.1, "over_this_start,_with_that_move_but_no_barrier_eV": {"r²SCAN": 1.62, "HSE06": 2.38, "DD-PBE0": 3.01, "HISS": 2.92, "HSE06, relaxed": 2.18}}}, "search": "22 relaxations at neighbouring places, 17 NEBs and 14 saddles, some of which may be the same", "hops": [{"hop": "the spare oxide ion moves on", "the_spare's_place_moves,_whichever_O_takes_it,_by_Å": 3.65, "saddles_on_the_way": 4, "film's_change": {"furthest_move": "O by 2.18 Å", "move_over_0.5_Å": "5 O, 1 Zn and 2 Ga", "bonds_broken": "4 Ga–O and 1 Zn–O", "bonds_made": "4 Ga–O and 3 Zn–O"}, "saddle": {"its_unstable_mode_moves_most": "O", "moving_O's_metals": "Ga at 1.81 Å (4 O), Ga at 1.86 Å (4 O)", "atoms_within_3.5_Å_of_the_moving_O_xyz": "O 0.00 0.00 0.00; Ga 1.44 -0.99 0.47; Ga 0.57 1.53 -0.90; O 2.54 -0.01 -0.70; O -1.48 0.07 -2.32; O -0.87 2.68 -0.44; O 0.91 1.32 2.41; Ga -0.76 0.71 2.72; Ga -0.60 -1.53 -2.44; O -2.90 0.05 0.53; O 1.45 -2.80 0.01; Ga -3.00 -0.01 -1.25; O -1.52 -0.99 2.75; O 2.37 -1.21 2.03; O 1.87 2.83 -0.20; O -1.22 -2.88 -1.36; O 0.69 2.01 -2.68", "imaginary_wavenumber_cm⁻¹": 41}, "end": {"it_is": "an oxide ion", "its_anions": [{"atom": "O", "its_metals_(and_how_many_O_each_has)": "Ga at 1.89 Å (4 O), Ga at 2.05 Å (5 O), Ga at 2.08 Å (5 O), Zn at 2.12 Å (5 O)", "Bader_charge_e": -1.34}]}, "end_over_the_start_eV": {"r²SCAN": 0.52, "HSE06": 0.55, "DD-PBE0": 0.55, "HISS": 0.61, "HSE06, relaxed": 0.56}, "barrier_eV": {"r²SCAN": 0.7, "HSE06": 0.76, "DD-PBE0": 0.79, "HISS": 0.87}, "barrier's_range_across_methods": {"eV": 0.17, "percent_of_their_mean": 22}, "zero-point_change_eV": -0.04, "rates": {"100 °C": {"prefactor_THz": 20.0, "log10_of_the_rate_per_second": {"r²SCAN": 3.8, "HSE06": 3.0, "DD-PBE0": 2.6, "HISS": 1.5}, "range_in_decades": 2.3}, "250 °C": {"prefactor_THz": 17.0, "log10_of_the_rate_per_second": {"r²SCAN": 6.5, "HSE06": 5.9, "DD-PBE0": 5.6, "HISS": 4.8}, "range_in_decades": 1.6}, "400 °C": {"prefactor_THz": 16.0, "log10_of_the_rate_per_second": {"r²SCAN": 7.9, "HSE06": 7.5, "DD-PBE0": 7.3, "HISS": 6.7}, "range_in_decades": 1.3}}, "notes": ["At the saddle, a run in relaxed HSE06 failed."]}, {"hop": "the spare oxide ion moves on", "the_spare's_place_moves,_whichever_O_takes_it,_by_Å": 3.91, "saddles_on_the_way": 2, "film's_change": {"furthest_move": "O by 1.75 Å", "move_over_0.5_Å": "6 O, 2 Zn and 5 Ga", "bonds_broken": "3 Ga–O and 2 Zn–O", "bonds_made": "4 Ga–O and 3 Zn–O"}, "saddle": {"its_unstable_mode_moves_most": "Ga", "moving_O's_metals": "Ga at 1.94 Å (5 O), Ga at 2.01 Å (5 O), Ga at 2.24 Å (5 O)", "atoms_within_3.5_Å_of_the_moving_O_xyz": "O 0.00 0.00 0.00; Ga -1.27 0.27 -1.44; Ga -1.41 -1.04 0.99; Ga 0.43 0.92 2.00; O -0.24 -0.79 2.39; O -2.59 -0.01 -0.08; Ga 2.64 -0.78 0.10; O 0.13 0.48 -2.76; O -0.89 2.19 1.80; O -1.03 -2.79 0.57; O 2.72 0.33 -1.30; O 0.53 2.94 -0.94; O 2.10 1.63 1.75; Zn -2.51 1.88 0.72; Ga 2.00 1.99 -1.60; O 0.21 -2.62 -1.91; O -2.05 -1.27 -2.25; Ga 0.72 -1.25 -3.02", "imaginary_wavenumber_cm⁻¹": 97}, "end": {"it_is": "an oxide ion", "its_anions": [{"atom": "O", "its_metals_(and_how_many_O_each_has)": "Ga at 1.93 Å (5 O), Ga at 1.94 Å (5 O), Zn at 2.03 Å (4 O), Zn at 2.16 Å (4 O)", "Bader_charge_e": -1.31}]}, "end_over_the_start_eV": {"r²SCAN": 0.9, "HSE06": 0.93, "DD-PBE0": 0.93, "HISS": 0.99, "HSE06, relaxed": 0.94}, "barrier_eV": {"r²SCAN": 1.35, "HSE06": 1.45, "DD-PBE0": 1.51, "HISS": 1.63, "HSE06, relaxed": 1.45}, "barrier's_range_across_methods": {"eV": 0.28, "percent_of_their_mean": 19}, "zero-point_change_eV": -0.07, "rates": {"100 °C": {"prefactor_THz": 58.0, "log10_of_the_rate_per_second": {"r²SCAN": -4.5, "HSE06": -5.8, "DD-PBE0": -6.6, "HISS": -8.3, "HSE06, relaxed": -5.9}, "range_in_decades": 3.7}, "250 °C": {"prefactor_THz": 43.0, "log10_of_the_rate_per_second": {"r²SCAN": 0.6, "HSE06": -0.3, "DD-PBE0": -0.9, "HISS": -2.1, "HSE06, relaxed": -0.4}, "range_in_decades": 2.7}, "400 °C": {"prefactor_THz": 38.0, "log10_of_the_rate_per_second": {"r²SCAN": 3.4, "HSE06": 2.7, "DD-PBE0": 2.3, "HISS": 1.4, "HSE06, relaxed": 2.7}, "range_in_decades": 2.1}}, "notes": ["Much of the cell rearranges on the way, so its barrier and prefactor may depend strongly on the cell's size."]}], "barriers_of_the_other_hops_that_were_found,_in_r²SCAN_at_the_lower_cutoff_eV": [1.5, 1.85]}, {"charge": "0", "start": {"it_is": "a peroxide ion", "bonds": ["O–O at 1.480 Å"], "its_anions": [{"atom": "O", "its_metals_(and_how_many_O_each_has)": "Ga at 1.85 Å (4 O), Ga at 1.98 Å (5 O)", "Bader_charge_e": -0.75}, {"atom": "O", "its_metals_(and_how_many_O_each_has)": "Zn at 2.04 Å (4 O), Ga at 2.14 Å (5 O)", "Bader_charge_e": -0.68}]}, "other_charges'_lowest_forms,_with_electrons_at_the_conduction_edge": {"−1": {"away_Å": 5.0, "over_this_start,_with_that_move_but_no_barrier_eV": {"r²SCAN": -0.86, "HSE06": -0.55, "DD-PBE0": -0.97, "HISS": -0.71, "HSE06, relaxed": -0.78}}, "−2": {"away_Å": 5.0, "over_this_start,_with_that_move_but_no_barrier_eV": {"r²SCAN": -2.49, "HSE06": -2.93, "DD-PBE0": -3.99, "HISS": -3.64, "HSE06, relaxed": -2.96}}}, "search": "36 relaxations at neighbouring places, 38 NEBs and 56 saddles, some of which may be the same", "hops": [{"hop": "the O–O bond passes to another pair of O", "saddles_on_the_way": 3, "film's_change": {"furthest_move": "O by 1.48 Å", "move_over_0.5_Å": "2 O", "bonds_broken": "1 Ga–O", "bonds_made": "1 Ga–O and 1 Zn–O"}, "saddle": {"its_unstable_mode_moves_most": "O", "bonds": ["O–O at 1.868 Å", "O–O at 1.980 Å"], "its_anions": [{"atom": "O", "its_metals_(and_how_many_O_each_has)": "Ga at 1.85 Å (4 O), Ga at 1.92 Å (5 O)", "Bader_charge_e": -1.01}, {"atom": "O", "its_metals_(and_how_many_O_each_has)": "Ga at 1.80 Å (4 O), Ga at 1.86 Å (5 O)", "Bader_charge_e": -1.1}, {"atom": "O", "its_metals_(and_how_many_O_each_has)": "Ga at 2.01 Å (5 O), Zn at 2.09 Å (4 O)", "Bader_charge_e": -0.67}], "moving_O's_metals": "Ga at 2.01 Å (5 O), Zn at 2.09 Å (4 O)", "atoms_within_3.5_Å_of_the_moving_O_xyz": "O 0.00 0.00 0.00; O -0.44 -1.77 0.42; O 1.05 1.61 -0.47; Ga 0.78 -1.52 -1.05; Zn -1.04 0.58 -1.72; Ga 2.34 0.73 0.42; Zn -2.48 -0.05 0.89; O 2.43 -0.92 -0.55; O 1.83 0.23 2.11; O -2.63 -0.04 -1.00; O -0.08 -1.06 -2.65; Zn 0.20 1.06 2.77; O -1.37 -0.24 2.65; Ga -0.61 -1.90 2.26; O -0.53 2.21 -2.52", "imaginary_wavenumber_cm⁻¹": 290}, "end": {"it_is": "a peroxide ion", "bonds": ["O–O at 1.494 Å"], "its_anions": [{"atom": "O", "its_metals_(and_how_many_O_each_has)": "Ga at 1.85 Å (4 O)", "Bader_charge_e": -0.73}, {"atom": "O", "its_metals_(and_how_many_O_each_has)": "Ga at 1.88 Å (4 O), Zn at 2.37 Å (5 O)", "Bader_charge_e": -0.72}]}, "end_over_the_start_eV": {"r²SCAN": 0.44, "HSE06": 0.44, "DD-PBE0": 0.46, "HISS": 0.52}, "barrier_eV": {"r²SCAN": 0.88, "HSE06": 1.24, "DD-PBE0": 1.36, "HISS": 1.56, "HSE06, relaxed": 1.25}, "barrier's_range_across_methods": {"eV": 0.68, "percent_of_their_mean": 54}, "zero-point_change_eV": -0.04, "rates": {"100 °C": {"prefactor_THz": 38.0, "log10_of_the_rate_per_second": {"r²SCAN": 1.6, "HSE06": -3.2, "DD-PBE0": -4.8, "HISS": -7.5, "HSE06, relaxed": -3.3}, "range_in_decades": 9.2}, "250 °C": {"prefactor_THz": 31.0, "log10_of_the_rate_per_second": {"r²SCAN": 5.0, "HSE06": 1.5, "DD-PBE0": 0.4, "HISS": -1.6, "HSE06, relaxed": 1.5}, "range_in_decades": 6.5}, "400 °C": {"prefactor_THz": 29.0, "log10_of_the_rate_per_second": {"r²SCAN": 6.9, "HSE06": 4.2, "DD-PBE0": 3.3, "HISS": 1.8, "HSE06, relaxed": 4.1}, "range_in_decades": 5.1}}, "notes": ["At the end, relaxing in HSE06 led to another structure, with a move of 0.7 Å, so that has no value."]}], "barriers_of_the_other_hops_that_were_found,_in_r²SCAN_at_the_lower_cutoff_eV": [1.05, 1.09, 1.23, 1.37, 1.68, 1.7], "notes": ["In r²SCAN, HSE06, DD-PBE0, HISS and relaxed HSE06, another charge's lowest form lies under the top of every hop that was found, so it may sooner change its charge in a film that has free electrons. Doing so in place may take more."]}], "note_on_the_runs": "A run of rough relaxations has up to four, with the time of all and the steps of the longest.", "run_times": ["rough r²SCAN relaxations of a search, in our DFT code, 20 runs (169 atoms): 401 to 2,600 s each on 4 vCPUs (AMD EPYC, Intel Xeon).", "rough r²SCAN bands, with their saddles and descents, in our DFT code, 55 runs (169 atoms): 271 to 3,346 s each on 4 vCPUs (AMD EPYC, Intel Xeon).", "r²SCAN saddle search and single point, in our DFT code, 3 runs (169 atoms): 309 to 614 s each on 8 vCPUs (Intel Xeon).", "single points in HSE06, DD-PBE0, HISS, with the search for lower states, in our DFT code, 6 runs (169 atoms): 36 to 49 s each on one H100.", "r²SCAN relaxation and single point, in our DFT code, 3 runs (169 atoms): 186 to 490 s each on 8 vCPUs (AMD EPYC, Intel Xeon).", "HSE06 relaxation and single point, in our DFT code, 3 runs (169 atoms): 21 to 28 s each on one H100.", "the whole cell's rough r²SCAN force constants, by finite differences, in our DFT code, 5 runs (169 atoms): 162 to 200 s each on one H100.", "HSE06 saddle search and single point, in our DFT code, 2 runs (169 atoms): 29 to 36 s each on one H100."]}